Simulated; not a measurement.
{"property": "nucleation of a metal on a surface: a small cluster, flat against heaped", "metal": "Ta", "atoms": 2, "substrate": "Mo(110)", "series": ["Ta clusters on Mo(110), by the number of atoms", "Clusters of 2 atoms on Mo(110), by the metal", "Clusters of 2 Ta atoms, by the substrate"], "slab": "The slab was cut from the bulk crystal, and its lowest 48 atoms are held. Its cell has 96 atoms.", "method": "Plane-wave PAW DFT, with a dipole correction, a 3×3 k-mesh and 0.15 eV of Gaussian smearing, from which the energies are extrapolated to none. r²SCAN+rVV10 (cutoff 450 eV) chose the structures. RPBE (420 eV) and PBEsol (420 eV) relaxed those again wherever they give a value, with no wider search. Each of these has its own lattice constant. In the DFT code each final energy had a search for lower electronic states with collinear spins, which doesn't try every magnetic order. There is no spin–orbit, zero-point or thermal term, and no vibrations were calculated. The free atom is in each method's lowest state, which needn't be the real atom's.", "search": "The learned potentials PET-MAD-S v1.6.0 and PET-OMat-S v1.0.0 (with D3) relaxed 200 random, grown and altered starts, and any that split or came within 4.3 Å of its periodic image was dropped. r²SCAN+rVV10 at 450 eV on a 2×2 k-mesh shifted off Γ began to relax 3 of their low structures, and went on with 1, of which 1 had the full settings. A potential also chose some of the relaxations' steps, but every structure here ends on DFT's own forces (at most 0.06 eV/Å, or 0.08 in the other relaxed methods).", "definitions": "A cluster is heaped if an atom sits on top of others, or stands over 1.2 Å above one and clearly further from the slab, so an upright one counts. Any other is called flat, and can be tilted, puckered or even three-dimensional. Either may be a saddle. One under which a bond of the slab has parted counts apart, as reacted. Reactions, alloying and defects weren't searched for. But for their difference, the energies are of the lower of flat and heaped, and a positive binding is a gain.", "known_errors": "This method missed our own marks against measurements. In r²SCAN+rVV10, dimers' binding on metals had a median error of 47% (0.09 eV; always guessing the measured median gives 34%), too strong in 6 of 14, with the right sign in 10 of 11 changes over 0.1 eV. Lone atoms' binding, nearly all on metals, had a median error of 26% (0.53 eV; always guessing the measured median gives 15%), too strong in 21 of 26, with the right sign in 48 of 62 changes over 0.1 eV. Whether the flat cluster of six is the lower gave the observed wetting in 50 of 59 pairs, and wrongly said 'wets' in 9 and 'does not wet' in 0, while guessing that metals alone are wetted gets 50. No nitride, silica or passivated face was among these. A search of twice the effort from another seed, on 25 random pairs of this sort, ended over 0.1 eV lower for 8 of 129 structures and as much higher for 1 (by at most 1.2 eV, or 11% of that one's binding against free atoms). It found 6 forms that the first hadn't, and missed 3. With a denser mesh (and a metal one layer thicker) or a wider sheet, the binding per atom of 12 clusters of four against free atoms moved by at most 0.09 eV (2%). Heaped less flat moved by at most 0.11 eV (10% of its mean size), but for one case whose new search missed the lowest heap, by 2.0 eV.", "energies_eV": {"binding per atom, against lone adatoms": {"r²SCAN+rVV10": 0.29, "RPBE": 0.27, "PBEsol": 0.32}, "binding of the last atom, against a lone adatom": {"r²SCAN+rVV10": 0.58, "RPBE": 0.53, "PBEsol": 0.64}, "energy per atom over the bulk metal": {"r²SCAN+rVV10": 0.94, "RPBE": 0.8, "PBEsol": 0.9}, "binding per atom, against free atoms": {"r²SCAN+rVV10": 7.36, "RPBE": 6.68, "PBEsol": 8.03}}, "agreement_on_the_sign": {"binding per atom, against lone adatoms": "all 3 methods agree"}, "forms_not_found": {"heaped": "The potentials' search gave no heaped structure, so DFT tried none."}, "structures_in_r²SCAN+rVV10": {"surface_cell_ang": [[10.89, -7.7], [7.26, 10.27]], "flat": {"shape": "a line", "raised_atoms": 0, "distances_between_neighbours_ang": [2.69], "each_atom's_nearest_in_the_slab_ang": ["Mo 2.50, Mo 2.52", "Mo 2.50, Mo 2.52"], "heights_over_the_clean_slab's_highest_atom_but_H_ang": [2.0, 2.0], "largest_move_of_a_slab_atom_but_H_ang": 0.08, "bader_charge_e": 0.35, "atoms'_Hirshfeld_moments_muB": [0.0, 0.0], "moment_of_the_cell_muB": 0.0, "work_function_eV": 4.17, "binding_within_the_cluster_lifted_off_and_frozen_eV": 2.71, "binding_of_that_frozen_cluster_to_the_slab_eV": 12.02, "distance_to_its_periodic_image_ang": 11.2, "atoms_from_its_middle_ang": ["Ta 0.46 -1.26 0.00", "Ta -0.46 1.26 0.00"], "nearest_slab_atoms_ang": ["Mo -1.40 -0.02 -1.93", "Mo 1.40 0.02 -1.93", "Mo -0.46 -2.54 -1.97", "Mo 0.46 2.54 -1.97", "Mo -2.28 2.58 -1.91", "Mo 2.28 -2.58 -1.91"]}}, "lone_adatom": {"binding_against_the_free_atom_eV": {"r²SCAN+rVV10": 7.08, "RPBE": 6.41, "PBEsol": 7.71}, "in_r²SCAN+rVV10": {"each_atom's_nearest_in_the_slab_ang": ["Mo 2.48, Mo 2.48, Mo 2.81, Mo 2.81"], "heights_over_the_clean_slab's_highest_atom_but_H_ang": [1.88], "largest_move_of_a_slab_atom_but_H_ang": 0.12, "bader_charge_e": 0.25, "atoms'_Hirshfeld_moments_muB": [0.0], "moment_of_the_cell_muB": 0.0, "work_function_eV": 4.4}}, "free_atom's_unpaired_electrons": {"r²SCAN+rVV10": 3.0, "RPBE": 3.0, "PBEsol": 3.0}, "bulk_metal_cohesive_energy_eV": {"r²SCAN+rVV10": 8.31, "RPBE": 7.48, "PBEsol": 8.93}, "clean_slab_in_r²SCAN+rVV10": {"work_function_eV": 4.75}, "run_times": ["search for a cluster's structures on the learned potential PET-MAD-S v1.6.0, 2 runs (97 to 98 atoms): 118 to 320 s each on 8 vCPUs (Intel Xeon).", "search for a cluster's structures on the learned potential PET-OMat-S v1.0.0, 2 runs (97 to 98 atoms): 86 to 250 s each on 8 vCPUs (Intel Xeon).", "r²SCAN+rVV10 points of a first look at a cluster (first steps chosen on PET-MAD-S v1.6.0, corrected to them), in the DFT code, 3 runs (97 to 98 atoms): 351 to 388 s each on 8 vCPUs (Intel Xeon).", "r²SCAN+rVV10 points of a first look at a cluster (first steps chosen on PET-OMat-S v1.0.0, corrected to them), in the DFT code, 2 runs (97 to 98 atoms): 180 to 224 s each on 8 vCPUs (AMD EPYC).", "r²SCAN+rVV10 points that relax a cluster, with the search for lower states (first steps chosen on PET-OMat-S v1.0.0, corrected to them), in the DFT code, 2 runs (97 to 98 atoms): 1,092 to 3,122 s each on 32 vCPUs (AMD EPYC 9755, Intel Xeon).", "RPBE points that relax a cluster, with the search for lower states (first steps chosen on PET-OMat-S v1.0.0, corrected to them), in the DFT code, 2 runs (97 to 98 atoms): 459 to 804 s each on 32 vCPUs (Intel Xeon).", "PBEsol points that relax a cluster, with the search for lower states (first steps chosen on PET-OMat-S v1.0.0, corrected to them), in the DFT code, 2 runs (97 to 98 atoms): 487 to 728 s each on 32 vCPUs (AMD EPYC 9755).", "r²SCAN+rVV10 single points of a cluster lifted off its slab, with the search for lower states, in the DFT code (2 atoms): 686 s on 8 vCPUs (AMD EPYC 9755).", "r²SCAN+rVV10 relaxation of a bulk metal in the DFT code, 2 runs (1 atoms): 9 to 12 s each on 8 vCPUs (AMD EPYC).", "r²SCAN+rVV10 relaxation of a clean slab (96 atoms): 973 s on 16 vCPUs (AMD EPYC).", "test of whether clusters break a slab's bonds, on the learned potential PET-MAD-S v1.6.0 (100 atoms): 137 s on 4 vCPUs (AMD EPYC).", "test of whether clusters break a slab's bonds, on the learned potential PET-OMat-S v1.0.0 (100 atoms): 116 s on 4 vCPUs (AMD EPYC).", "RPBE relaxation of a bulk metal in the DFT code, 2 runs (1 atoms): 7 to 9 s each on 8 vCPUs (AMD EPYC).", "RPBE relaxation of a clean slab, 2 runs (96 atoms): 52 to 406 s each on 16 vCPUs (AMD EPYC).", "PBEsol relaxation of a bulk metal in the DFT code, 2 runs (1 atoms): 7 to 8 s each on 8 vCPUs (AMD EPYC).", "PBEsol relaxation of a clean slab, 2 runs (96 atoms): 48 to 577 s each on 16 vCPUs (AMD EPYC).", "r²SCAN+rVV10 single point of a clean slab, with the search for lower states, in the DFT code (96 atoms): 891 s on 16 vCPUs (AMD EPYC).", "r²SCAN+rVV10 states of a free atom in the DFT code (1 atoms): 49 s on 8 vCPUs (AMD EPYC).", "RPBE single point of a clean slab, with the search for lower states, in the DFT code (96 atoms): 519 s on 16 vCPUs (AMD EPYC).", "RPBE states of a free atom in the DFT code (1 atoms): 17 s on 8 vCPUs (AMD EPYC).", "PBEsol single point of a clean slab, with the search for lower states, in the DFT code (96 atoms): 446 s on 16 vCPUs (AMD EPYC).", "PBEsol states of a free atom in the DFT code (1 atoms): 16 s on 8 vCPUs (AMD EPYC)."]}